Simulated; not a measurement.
{"material": "I4₁/amd Zr₉S₂(001) on P2₁3 RuSi(100)", "family": "metals on semiconductors and insulators", "design": {"substrate": "RuSi", "film": "Zr9S2", "fit": 1}, "method": "One abrupt interface between two stoichiometric slabs in vacuum, at 0 K, with the film strained to the substrate. Indices are on the axes of each space group's standard setting. Each crystal was relaxed beforehand in r²SCAN+rVV10 in VASP. The learned potential PET-MAD ranked its faces and endings, and with D3 chose the arrangement, and but for magnetic metals and some other magnets set the film's thinning and inner displacements and each slab's far face, which DFT holds as they are. r²SCAN+rVV10 in our DFT code (PAW, 480 eV, dipole correction) relaxed up to 6 Å on each side of the interface, and the same atoms of each slab alone, for up to three pairs of endings. The values are those of the pair with the highest work of separation less the cost of its two cuts, which is the potential's less what the bare slabs gain in DFT. Band edges are those of the unstrained bulk crystals in HSE06, plus any spin–orbit shift from r²SCAN in VASP, lined up by the atoms' potentials in each slab's middle, and followed to the interface along any field there.", "check_against_measurements": {"summary": "The barriers were compared with published measurements on 249 pairs, whatever face was measured and with a pair's two barriers related by its measured gap, and were 0.45 eV off for electrons and 0.53 for holes (root mean square), with the largest misses on wide gaps. Their differences between two substrates under one metal beat predicting none, though for electrons only narrowly without the gaps of over 5 eV, but those between two metals on one substrate didn't: they were 0.44 eV off against 0.38, though 70% of those measured at 0.2 eV or more had the right sign. The works were compared with those of 62 pairs, mostly from liquid drops on ceramics or glass and then raised by 28% (the median by which the solid metals' calculated surface energies exceed their liquids' measured surface tensions), and were 0.76 J/m² too high on average, most of all on nitrides, SiC and diamond, and their differences were worse than predicting none (1.04 against 0.54 J/m²). The dipole is unchecked. Where two metals' barriers were calculated to differ by 0.65 eV or more, the measured difference was typically a third of that, so a ranking of metals is the calculation's, and may not hold in real contacts. The 25 electron barriers that were calculated at 0.6 eV or less, with 1.5 eV or more for holes, were 0.5 eV too low on average. About a fifth of the library was added after this comparison: most of its magnets, ordered alloys and semimetals, every crystal of over 24 atoms, and those with Pr, Nd or a noble gas. Eleven electron barriers with those metals, seven of them Cr's, were then 0.77 eV off, or 0.43 without Cr on BN, which was 2.2 eV too low. Three more were stopped unfinished.", "properties": {"electron barrier": {"bar": "missed, with an error in a change of substrate of 0.63 eV, against a bar of 0.40 and 1.31 for predicting no change", "least_change_taken_as_resolved": "0.65 eV"}, "hole barrier": {"bar": "missed, with an error in a change of substrate of 0.80 eV, against a bar of 0.40 and 1.71 for predicting no change", "least_change_taken_as_resolved": "0.8 eV"}}, "failed": {"a barrier's change between two metals on one substrate": "an error of 0.44 eV, against a bar of 0.40 and 0.38 for predicting no change", "work of separation": "an error in a change of 1.04 J/m², against a bar of 0.45 and 0.54 for predicting no change"}}, "known_limit": "Against measurements of liquid metals on crystals with a gap, this method's works of separation did worse than predicting no change. They are those of ideal, clean faces, and can be many times the measured ones, above all on diamond, SiC and nitrides.", "warnings": ["Only those faces of Zr₉S₂ that have small cells were tried, so it may have one of lower energy.", "Nothing tests whether the two crystals would react, or whether this interface could be grown. Other faces, endings or oxygen contents can give very different values."], "caution": "Some of these results are doubtful; see the notes after them.", "substrate": {"formula": "RuSi", "space_group": "P2_13", "lattice_lengths_A": [4.701, 4.701, 4.701], "face": "(100)", "cells_in_the_ending": 1, "outer_planes_before_relaxing": "RuSi, RuSi at 1.1 Å, RuSi at 2.4 Å", "hse06_gap_eV": 0.7, "r2scan_rvv10_gap_without_spin_orbit_coupling_eV": 0.3, "spin_orbit_coupling_included": true, "bare_ionisation_energy_eV": 4.97, "bare_electron_affinity_eV": 4.27}, "film": {"formula": "Zr9S2", "space_group": "I4_1/amd", "lattice_lengths_A": [9.785, 9.785, 19.189], "face": "(001)", "cells_in_the_ending": 1, "outer_planes_before_relaxing": "Zr₂, Zr₅ at 0.9 Å, Zr at 1.2 Å, Zr₂ at 2.0 Å", "note": "The lattice lengths are the unstrained crystal's, and the bare levels the strained film's.", "bare_work_function_eV": 3.67}, "fit": "1 cell of Zr₉S₂(001) on 4 of RuSi(100), with [010] along [010], in 88.4 Å² and 226 atoms; the film is strained by −3.9% and −3.9% in the plane and +3.4% along its normal", "values": {"electron_barrier_eV": 0.43, "hole_barrier_eV": 0.27, "work_of_separation_J_per_m2": 4.23, "shortest_distance_across_A": 2.53, "interface_dipole_eV": -1.03}, "standard_errors": {}, "definitions": {"electron_barrier_eV": "The substrate's conduction edge less the Fermi level.", "hole_barrier_eV": "The Fermi level less the substrate's valence edge.", "work_of_separation_J_per_m2": "The energy to part the interface into two relaxed slabs, with the film still strained.", "shortest_distance_across_A": "The shortest distance between an atom of the substrate and one of the film.", "interface_dipole_eV": "How far joining raises the film's levels against the substrate's, from where a common vacuum level puts them."}, "search": ["the learned potential PET-MAD, with D3's dispersion, relaxed 64 placings of 2 pairs of endings, and has a work of separation of 4.49 J/m² for this one", "RuSi ends, before relaxing and in one cell of its face, in RuSi, RuSi at 1.1 Å, RuSi at 2.4 Å", "Zr₉S₂ ends, before relaxing and in one cell of its face, in Zr₂, Zr₅ at 0.9 Å, Zr at 1.2 Å, Zr₂ at 2.0 Å"], "other_endings": ["in the same DFT with Zr₉S₂ ending in Zr₂, Zr₂ at 0.7 Å, S₄ at 1.1 Å, Zr₂ at 1.4 Å, which ranks 0.99 J/m² behind: electron barrier 0.42 eV, hole barrier 0.27 eV, dipole −1.06 eV and work of separation 3.23 J/m² (its joined cell's furthest atom, of Zr, moved 1.36 Å; less sure, for states deep in a bare slab's gap and a rearranged joined cell)"], "bonding": "shortest distance across 2.53 Å (Zr–Ru, the film's atom first); contacts within 1.17 times their covalent radii and 0.7 Å of both atoms' shortest: Zr–Ru 17.0 per nm² at 2.53–3.17 Å, Zr–Si 20.4 per nm² at 2.63–3.15 Å", "structure": {"cell_A": [[9.402, 0.0, 0.0], [0.0, 9.402, 0.0], [0.0, 0.0, 50.4]], "symbols": "Ru Si Si Ru Ru Si Si Ru Ru Si Si Ru Ru Si Si Ru Ru Si Si Ru Ru Si Si Ru Ru Si Si Ru Ru Si Si Ru Ru Si Si Ru Ru Si Si Ru Ru Si Si Ru Ru Si Si Ru Ru Si Si Ru Ru Si Si Ru Ru Si Si Ru Ru Si Si Ru Ru Si Si Ru Ru Si Si Ru Ru Si Si Ru Ru Si Si Ru Ru Si Si Ru Ru Si Si Ru Ru Si Si Ru Ru Si Si Ru Ru Si Si Ru Ru Si Si Ru Ru Si Si Ru Ru Si Si Ru Ru Si Si Ru Ru Si Si Ru Ru Si Si Ru Ru Si Si Ru Ru Si Si Ru Ru Si Si Ru Ru Si Si Ru Ru Si Si Ru Ru Si Si Ru Ru Si Si Ru Ru Si Si Ru Ru Si Si Ru Zr Zr Zr Zr S S S S Zr Zr Zr Zr Zr Zr Zr Zr Zr Zr Zr Zr Zr Zr Zr Zr Zr Zr S S S S Zr Zr Zr Zr Zr Zr Zr Zr Zr Zr Zr Zr Zr Zr Zr Zr Zr Zr S S S S Zr Zr Zr Zr Zr Zr Zr Zr Zr Zr Zr Zr Zr Zr", "substrate_atoms": 160, "positions_from_the_learned_potential_A": [[0.49, 2.01, 6.87], [2.88, 2.8, 6.9], [0.42, 4.34, 7.59], [2.85, 0.48, 7.75], [1.84, 2.91, 9.08], [4.28, 1.94, 9.09], [1.95, 0.43, 9.96], [4.15, 4.15, 10.1], [0.55, 1.79, 11.32], [2.77, 2.77, 11.47], [0.41, 4.29, 12.29], [2.92, 0.56, 12.44], [1.79, 2.92, 13.66], [4.29, 1.94, 13.82], [1.94, 0.41, 14.64], [4.14, 4.14, 14.79], [0.56, 1.79, 16.01], [2.76, 2.76, 16.17], [0.41, 4.29, 16.99], [2.92, 0.56, 17.14], [1.79, 2.92, 18.37], [4.29, 1.94, 18.52], [1.94, 0.41, 19.34], [4.14, 4.14, 19.49], [0.56, 1.79, 20.72], [2.76, 2.76, 20.87], [0.41, 4.29, 21.69], [2.92, 0.56, 21.85], [1.79, 2.92, 23.07], [4.29, 1.94, 23.22], [1.95, 0.39, 24.04], [4.13, 4.14, 24.19], [0.6, 1.79, 25.39], [2.84, 2.68, 25.54], [0.53, 4.34, 26.28], [2.88, 0.53, 26.73], [1.84, 2.92, 27.7], [4.19, 1.88, 28.25], [2.33, 0.46, 29.78], [4.11, 4.22, 28.92], [0.49, 6.71, 6.87], [2.88, 7.5, 6.9], [0.42, 9.04, 7.59], [2.85, 5.18, 7.75], [1.84, 7.62, 9.08], [4.28, 6.64, 9.09], [1.95, 5.13, 9.96], [4.15, 8.85, 10.1], [0.55, 6.49, 11.32], [2.77, 7.47, 11.47], [0.41, 8.99, 12.29], [2.92, 5.27, 12.44], [1.79, 7.62, 13.66], [4.29, 6.64, 13.82], [1.94, 5.11, 14.64], [4.14, 8.84, 14.79], [0.56, 6.49, 16.01], [2.76, 7.46, 16.17], [0.41, 8.99, 16.99], [2.92, 5.27, 17.14], [1.79, 7.62, 18.37], [4.29, 6.64, 18.52], [1.94, 5.11, 19.34], [4.14, 8.84, 19.49], [0.56, 6.49, 20.72], [2.76, 7.46, 20.87], [0.41, 8.99, 21.69], [2.92, 5.27, 21.85], [1.79, 7.62, 23.07], [4.29, 6.64, 23.22], [1.95, 5.12, 24.03], [4.13, 8.86, 24.24], [0.58, 6.54, 25.42], [2.8, 7.49, 25.58], [0.43, 8.94, 26.37], [2.94, 5.29, 26.51], [1.82, 7.55, 27.84], [4.21, 6.6, 28.11], [1.86, 5.19, 28.63], [4.28, 8.83, 29.17], [5.19, 2.01, 6.87], [7.59, 2.8, 6.9], [5.12, 4.34, 7.59], [7.55, 0.48, 7.75], [6.54, 2.91, 9.08], [8.98, 1.94, 9.09], [6.65, 0.43, 9.96], [8.85, 4.15, 10.1], [5.25, 1.79, 11.32], [7.47, 2.77, 11.47], [5.11, 4.29, 12.29], [7.62, 0.56, 12.44], [6.49, 2.92, 13.66], [8.99, 1.94, 13.82], [6.64, 0.41, 14.64], [8.84, 4.14, 14.79], [5.27, 1.79, 16.01], [7.46, 2.76, 16.17], [5.11, 4.29, 16.99], [7.62, 0.56, 17.14], [6.49, 2.92, 18.37], [8.99, 1.94, 18.52], [6.64, 0.41, 19.34], [8.84, 4.14, 19.49], [5.27, 1.79, 20.72], [7.46, 2.76, 20.87], [5.11, 4.29, 21.69], [7.62, 0.56, 21.85], [6.49, 2.92, 23.07], [8.99, 1.94, 23.22], [6.62, 0.41, 24.07], [8.86, 4.13, 24.16], [5.22, 1.78, 25.46], [7.37, 2.76, 25.46], [5.1, 4.28, 26.39], [7.57, 0.54, 26.59], [6.45, 2.86, 27.79], [8.89, 2.34, 27.42], [6.27, 0.54, 28.76], [8.92, 4.34, 28.65], [5.19, 6.71, 6.87], [7.59, 7.5, 6.9], [5.12, 9.04, 7.59], [7.55, 5.18, 7.75], [6.54, 7.62, 9.08], [8.98, 6.64, 9.09], [6.65, 5.13, 9.96], [8.85, 8.85, 10.1], [5.25, 6.49, 11.32], [7.47, 7.47, 11.47], [5.11, 8.99, 12.29], [7.62, 5.27, 12.44], [6.49, 7.62, 13.66], [8.99, 6.64, 13.82], [6.64, 5.11, 14.64], [8.84, 8.84, 14.79], [5.27, 6.49, 16.01], [7.46, 7.46, 16.17], [5.11, 8.99, 16.99], [7.62, 5.27, 17.14], [6.49, 7.62, 18.37], [8.99, 6.64, 18.52], [6.64, 5.11, 19.34], [8.84, 8.84, 19.49], [5.27, 6.49, 20.72], [7.46, 7.46, 20.87], [5.11, 8.99, 21.69], [7.62, 5.27, 21.85], [6.49, 7.62, 23.07], [8.99, 6.64, 23.22], [6.62, 5.12, 24.02], [8.83, 8.85, 24.2], [5.24, 6.5, 25.38], [7.44, 7.51, 25.56], [5.1, 8.98, 26.47], [7.54, 5.23, 26.4], [6.46, 7.48, 27.77], [9.04, 6.54, 27.72], [6.52, 5.17, 28.59], [0.51, 0.56, 28.55], [8.34, 1.77, 43.53], [8.34, 8.46, 43.53], [5.49, 0.41, 43.28], [1.79, 0.41, 43.29], [1.18, 2.96, 43.28], [6.1, 2.96, 43.27], [6.1, 7.27, 43.27], [1.18, 7.27, 43.27], [3.64, 7.46, 42.63], [3.64, 2.76, 42.62], [1.88, 5.11, 41.92], [5.39, 5.11, 41.92], [8.34, 3.8, 41.61], [8.34, 6.43, 41.61], [8.35, 0.41, 40.76], [6.04, 2.17, 40.66], [6.03, 8.07, 40.67], [1.24, 8.06, 40.66], [1.25, 2.16, 40.67], [3.64, 0.41, 40.67], [3.64, 6.5, 39.61], [3.65, 3.72, 39.61], [0.55, 5.1, 39.29], [6.72, 5.12, 39.29], [8.37, 2.51, 38.48], [8.32, 7.71, 38.48], [1.49, 7.24, 38.15], [5.77, 7.27, 38.15], [5.79, 2.98, 38.15], [1.51, 2.96, 38.15], [6.25, 0.44, 37.82], [1.04, 0.39, 37.82], [3.64, 8.2, 36.98], [3.64, 2.02, 36.98], [2.24, 5.1, 36.72], [5.04, 5.13, 36.72], [8.34, 5.12, 35.89], [6.63, 2.79, 35.67], [0.65, 2.74, 35.67], [0.64, 7.44, 35.67], [6.63, 7.49, 35.67], [8.34, 0.42, 35.45], [5.06, 0.42, 34.61], [2.21, 0.41, 34.61], [3.62, 6.73, 34.39], [3.64, 3.49, 34.36], [0.99, 5.11, 33.43], [6.29, 5.12, 33.5], [5.73, 7.68, 33.18], [1.49, 7.7, 33.15], [1.55, 2.53, 33.15], [5.76, 2.54, 33.2], [8.34, 2.8, 32.96], [8.3, 7.44, 32.9], [6.53, 0.38, 31.8], [0.56, 0.43, 31.86], [3.62, 8.45, 31.8], [3.69, 1.82, 31.7], [3.43, 5.17, 31.25], [1.28, 7.11, 30.49], [1.4, 3.22, 30.52], [5.96, 3.51, 30.77], [5.77, 6.75, 30.68], [8.36, 5.18, 31.0], [8.2, 1.99, 29.92], [8.21, 8.29, 29.64]], "relaxed_positions_A": [[0.49, 2.01, 6.87], [2.88, 2.8, 6.9], [0.42, 4.34, 7.59], [2.85, 0.48, 7.75], [1.84, 2.91, 9.08], [4.28, 1.94, 9.09], [1.95, 0.43, 9.96], [4.15, 4.15, 10.1], [0.55, 1.79, 11.32], [2.77, 2.77, 11.47], [0.41, 4.29, 12.29], [2.92, 0.56, 12.44], [1.79, 2.92, 13.66], [4.29, 1.94, 13.82], [1.94, 0.41, 14.64], [4.14, 4.14, 14.79], [0.56, 1.79, 16.01], [2.76, 2.76, 16.17], [0.41, 4.29, 16.99], [2.92, 0.56, 17.14], [1.79, 2.92, 18.37], [4.29, 1.94, 18.52], [1.94, 0.41, 19.34], [4.14, 4.14, 19.49], [0.56, 1.79, 20.72], [2.76, 2.76, 20.87], [0.41, 4.29, 21.69], [2.92, 0.56, 21.85], [1.79, 2.92, 23.07], [4.29, 1.94, 23.22], [1.95, 0.39, 24.06], [4.13, 4.13, 24.19], [0.57, 1.79, 25.37], [2.82, 2.7, 25.57], [0.51, 4.33, 26.33], [2.91, 0.51, 26.66], [1.82, 2.88, 27.71], [4.17, 1.85, 28.26], [2.36, 0.43, 29.89], [4.07, 4.19, 29.0], [0.49, 6.71, 6.87], [2.88, 7.5, 6.9], [0.42, 9.04, 7.59], [2.85, 5.18, 7.75], [1.84, 7.62, 9.08], [4.28, 6.64, 9.09], [1.95, 5.13, 9.96], [4.15, 8.85, 10.1], [0.55, 6.49, 11.32], [2.77, 7.47, 11.47], [0.41, 8.99, 12.29], [2.92, 5.27, 12.44], [1.79, 7.62, 13.66], [4.29, 6.64, 13.82], [1.94, 5.11, 14.64], [4.14, 8.84, 14.79], [0.56, 6.49, 16.01], [2.76, 7.46, 16.17], [0.41, 8.99, 16.99], [2.92, 5.27, 17.14], [1.79, 7.62, 18.37], [4.29, 6.64, 18.52], [1.94, 5.11, 19.34], [4.14, 8.84, 19.49], [0.56, 6.49, 20.72], [2.76, 7.46, 20.87], [0.41, 8.99, 21.69], [2.92, 5.27, 21.85], [1.79, 7.62, 23.07], [4.29, 6.64, 23.22], [1.95, 5.12, 24.05], [4.13, 8.85, 24.21], [0.58, 6.52, 25.42], [2.8, 7.47, 25.61], [0.47, 8.97, 26.4], [2.95, 5.27, 26.54], [1.83, 7.52, 27.84], [4.23, 6.59, 28.16], [1.85, 5.14, 28.69], [4.31, 8.8, 29.25], [5.19, 2.01, 6.87], [7.59, 2.8, 6.9], [5.12, 4.34, 7.59], [7.55, 0.48, 7.75], [6.54, 2.91, 9.08], [8.98, 1.94, 9.09], [6.65, 0.43, 9.96], [8.85, 4.15, 10.1], [5.25, 1.79, 11.32], [7.47, 2.77, 11.47], [5.11, 4.29, 12.29], [7.62, 0.56, 12.44], [6.49, 2.92, 13.66], [8.99, 1.94, 13.82], [6.64, 0.41, 14.64], [8.84, 4.14, 14.79], [5.27, 1.79, 16.01], [7.46, 2.76, 16.17], [5.11, 4.29, 16.99], [7.62, 0.56, 17.14], [6.49, 2.92, 18.37], [8.99, 1.94, 18.52], [6.64, 0.41, 19.34], [8.84, 4.14, 19.49], [5.27, 1.79, 20.72], [7.46, 2.76, 20.87], [5.11, 4.29, 21.69], [7.62, 0.56, 21.85], [6.49, 2.92, 23.07], [8.99, 1.94, 23.22], [6.63, 0.4, 24.07], [8.85, 4.14, 24.17], [5.24, 1.77, 25.43], [7.39, 2.78, 25.53], [5.12, 4.29, 26.39], [7.59, 0.53, 26.58], [6.43, 2.87, 27.8], [8.92, 2.23, 27.5], [6.27, 0.59, 28.76], [8.88, 4.25, 28.7], [5.19, 6.71, 6.87], [7.59, 7.5, 6.9], [5.12, 9.04, 7.59], [7.55, 5.18, 7.75], [6.54, 7.62, 9.08], [8.98, 6.64, 9.09], [6.65, 5.13, 9.96], [8.85, 8.85, 10.1], [5.25, 6.49, 11.32], [7.47, 7.47, 11.47], [5.11, 8.99, 12.29], [7.62, 5.27, 12.44], [6.49, 7.62, 13.66], [8.99, 6.64, 13.82], [6.64, 5.11, 14.64], [8.84, 8.84, 14.79], [5.27, 6.49, 16.01], [7.46, 7.46, 16.17], [5.11, 8.99, 16.99], [7.62, 5.27, 17.14], [6.49, 7.62, 18.37], [8.99, 6.64, 18.52], [6.64, 5.11, 19.34], [8.84, 8.84, 19.49], [5.27, 6.49, 20.72], [7.46, 7.46, 20.87], [5.11, 8.99, 21.69], [7.62, 5.27, 21.85], [6.49, 7.62, 23.07], [8.99, 6.64, 23.22], [6.63, 5.12, 24.04], [8.83, 8.84, 24.2], [5.24, 6.5, 25.38], [7.44, 7.49, 25.59], [5.11, 8.95, 26.45], [7.58, 5.25, 26.43], [6.47, 7.48, 27.8], [9.03, 6.53, 27.86], [6.55, 5.15, 28.66], [0.49, 0.46, 28.7], [8.32, 1.72, 43.63], [8.32, 8.42, 43.64], [5.47, 0.37, 43.39], [1.77, 0.36, 43.39], [1.16, 2.91, 43.39], [6.08, 2.91, 43.38], [6.08, 7.22, 43.37], [1.16, 7.22, 43.37], [3.62, 7.42, 42.73], [3.62, 2.72, 42.72], [1.86, 5.06, 42.03], [5.37, 5.07, 42.02], [8.32, 3.75, 41.72], [8.32, 6.38, 41.71], [8.33, 0.36, 40.86], [6.02, 2.12, 40.77], [6.01, 8.02, 40.77], [1.22, 8.01, 40.76], [1.22, 2.11, 40.77], [3.62, 0.36, 40.77], [3.62, 6.45, 39.71], [3.63, 3.67, 39.71], [0.53, 5.06, 39.39], [6.7, 5.07, 39.39], [8.35, 2.47, 38.58], [8.3, 7.66, 38.58], [1.47, 7.2, 38.25], [5.75, 7.22, 38.26], [5.77, 2.93, 38.25], [1.49, 2.91, 38.26], [6.22, 0.39, 37.92], [1.01, 0.34, 37.92], [3.62, 8.15, 37.08], [3.62, 1.98, 37.08], [2.22, 5.05, 36.82], [5.02, 5.08, 36.83], [8.32, 5.07, 35.99], [6.61, 2.74, 35.77], [0.63, 2.69, 35.77], [0.62, 7.39, 35.77], [6.61, 7.44, 35.78], [8.32, 0.37, 35.55], [5.05, 0.38, 34.69], [2.17, 0.35, 34.7], [3.61, 6.68, 34.5], [3.63, 3.45, 34.48], [0.92, 5.04, 33.57], [6.31, 5.07, 33.6], [5.7, 7.6, 33.27], [1.48, 7.58, 33.23], [1.54, 2.5, 33.26], [5.74, 2.53, 33.27], [8.32, 2.78, 33.03], [8.27, 7.37, 32.96], [6.44, 0.36, 31.89], [0.6, 0.37, 32.0], [3.58, 8.38, 31.9], [3.66, 1.79, 31.8], [3.34, 5.13, 31.33], [1.24, 7.13, 30.5], [1.34, 3.16, 30.65], [5.92, 3.47, 30.81], [5.69, 6.64, 30.75], [8.39, 5.18, 31.0], [8.23, 1.92, 30.02], [8.12, 8.25, 29.76]], "largest_force_eV_per_A": 0.021}, "notes_on_the_results": {"warnings": ["Alone, the slab of RuSi has states deep in its gap, as a face that isn't fully reconstructed does. Its bare levels, the dipole and the work may therefore be far from a real surface's.", "The joined cell has rearranged, moving an atom of Ru in RuSi by 1.5 Å, and another search could end elsewhere."]}, "run_times": ["structure search with the learned potential PET-MAD and D3 (226 atoms): 723 s on 16 vCPUs (AMD EPYC).", "r²SCAN+rVV10 potentials and edges of a bulk crystal in our DFT code (8 atoms): 6 s on 16 vCPUs (AMD EPYC).", "HSE06 band edges of a bulk crystal in our DFT code (8 atoms): 9 s on 16 vCPUs (AMD EPYC).", "r²SCAN+rVV10 relaxation of a slab in our DFT code, 5 runs (66 to 226 atoms): 113 to 1,515 s each on 16 vCPUs (AMD EPYC, Intel Xeon).", "r²SCAN+rVV10 single point of a slab in our DFT code, 2 runs (226 atoms): 312 to 376 s each on 60 vCPUs (AMD EPYC, Intel Xeon).", "r²SCAN+rVV10 single point of a slab in our DFT code, 3 runs (66 to 160 atoms): 59 to 250 s each on 16 vCPUs (AMD EPYC, Intel Xeon)."]}